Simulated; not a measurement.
{"formula": "Y7Co2S2", "space_group": "Imm2", "property": "orbital make-up of the electronic states", "method": {"name": "r²SCAN, with Löwdin's projections of the states", "program": "our DFT code", "known_error": "In our tests on 61 crystals, our DFT code and VASP agreed within 0.05 eV on a centre and 1 point on a share nine times in ten, but another choice of orbitals often changes a share by 10 to 60% of itself, and typically moves a centre by 0.1 eV, or by 0.3 for an early metal's d and 0.7 for a metal's p."}, "notes": ["Our DFT code projects the states on free atoms' orbitals, made orthogonal by Löwdin's method, and our own script averages over energy, so counts and shares are approximate.", "A shell's centre is the mean energy of the middle 80% of its filled states, over all its element's atoms, and its marks are the means around their 10% and 90% points. Its count includes its share of the bonds, so a formally empty shell has one too.", "Energies are from the Fermi level, and states are counted down to −12 eV, or −17 for Y 4d and S 3p. A shell may have gaps between its marks, so its centre is a mean and needn't be a level. Weight in a distant band can pull a mark far out, and the centre too.", "Densities of states are of both spins, and are converged to about 5%, except beside narrow peaks and in dips. Those at the Fermi level are averaged over about 0.1 eV, so beside a steep edge they take in its tail.", "The rest of the states lies in shells that aren't named, such as most elements' outer s, or in no orbital, as between the atoms. Most metals' empty p shells aren't projected on, so their neighbours' counts and shares take in part of that weight.", "The d shell of Y is wide enough to take in part of the neighbours' states, so its weight in the filled states and at the Fermi level can be too high.", "The remaining notes are on the crystal's structure and ground state.", "r²SCAN can give a metal moments that are too large, or that the real one lacks, and can choose the wrong order."], "values": {"filled_shells": {"Y 4d": {"electrons_per_atom": 2.1, "centre_eV": -1.7, "lower_mark_eV": -5.2, "upper_mark_eV": -0.3}, "Co 3d": {"electrons_per_atom": 7.8, "centre_eV": -1.9, "lower_mark_eV": -2.7, "upper_mark_eV": -1.0}, "S 3p": {"electrons_per_atom": 4.7, "centre_eV": -4.85, "lower_mark_eV": -5.6, "upper_mark_eV": -3.2}}, "states_at_the_fermi_level_per_eV_per_atom": 0.58, "mean_states_per_eV_per_atom_in_ranges_from_the_fermi_level": {"−1.5 to 0 eV": 1.0, "−0.3 to 0 eV": 0.63, "0 to 0.3 eV": 0.57, "0 to 1.5 eV": 0.87}, "shares_at_the_fermi_level_percent": {"Y 4d": 72, "Co 3d": 10, "S 3p": 1, "the rest": 17}, "states_at_the_fermi_level_per_eV_per_atom_of_its_element": {"Y 4d": 0.66, "Co 3d": 0.3, "S 3p": 0.043}}, "structure": {"cell": {"a": 3.733, "b": 15.201, "c": 9.265}, "sites": [["Y", "2a", 0, 0, 0], ["Y", "4d", 0, 0.1186, 0.3888], ["Y", "4d", 0, 0.3118, 0.5966], ["Y", "4d", 0, 0.3707, 0.2375], ["Co", "4d", 0, 0.2415, 0.8859], ["S", "2a", 0, 0, 0.6333], ["S", "2b", 0, 0.5, 0.7385]], "relaxed_in": "r²SCAN", "starting_structure": "a guess, made by putting other elements into a known structure and scaling its cell"}, "ground_state": {"method": "r²SCAN", "program": "our DFT code", "energy_above_hull_meV_per_atom": 68, "magnetic_order": "antiferromagnetic"}, "notes_on_the_results": {"notes": ["Within 1.5 eV of the Fermi level the density of states, per eV and atom and averaged over about 0.1 eV, is highest (1.78) at −1.35 eV. It stays above half of that from −1.73 to −0.88 eV, which reaches beyond those 1.5 eV. Within 1.5 eV of the Fermi level it is lowest (0.55) at +0.10 eV."]}, "run_times": {"this_property": ["Our DFT code, r²SCAN single point with density of states, 2 runs (22 atoms, 120 k-points, 630-point k-mesh for the density of states, spin-polarised): 6.8 to 8.4 min each on 16 vCPUs (Intel Xeon)."]}}